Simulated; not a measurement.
{"series": "Paramagnetic pairs with Mg on a site of C in diamond, at the charge 0", "what_changes": "its partner (a small v is a vacancy)", "about": "These values are gathered from the members' own records, and the series may have further members that aren't given here. A pair of members is compared in the methods that have both. The methods disagree on it if two put it in opposite orders, each by more than any stated margin, and it's otherwise too close to tell if one is within that margin. Signs are counted likewise. A percentage is null where the mean size is within the margin. Agreement between methods doesn't show that they're right.", "quantities": [{"quantity": "the principal hyperfine coupling of ¹³C, for the shell and along the axis where it's largest in HSE06, in MHz", "methods_and_checks": ["These are calculated by DFT in VASP, in HSE06, a dielectric-dependent PBE0, r²SCAN and PBEsol, all at HSE06's static structure, with no spin–orbit coupling. Even in the hybrids, a small isotropic part can be off by tens of per cent or more for that reason, as each record's tests on radicals show. Each cell has one k-point. For the same spin density a coupling goes as 1/S. Against measured couplings, HSE06's median error in size was 7% for nuclei other than transition-metal guests' own, which passed our check, and 39% for those, which missed it: d³ and d⁵ ions were too small, and the d⁷ and d⁸ ions of Co, Ni and Cu too large."], "members": [{"member": "Al_C, S = 1/2", "note": "its own record has a further note. The energy changes little in HSE06 as the spin is shared otherwise among its atoms, so a real centre may share it otherwise, or show an average.", "HSE06": 171.0, "DD-PBE0": 156.0, "r²SCAN": 159.0, "PBEsol": 120.0}, {"member": "As_C, S = 1/2", "HSE06": 85.0, "DD-PBE0": 80.0, "r²SCAN": 88.7, "PBEsol": 65.4}, {"member": "B_C, S = 1/2", "HSE06": 200.0, "DD-PBE0": 184.0, "r²SCAN": 207.0, "PBEsol": 134.0}, {"member": "Be_C, S = 1", "HSE06": 109.0, "DD-PBE0": 102.0, "r²SCAN": 113.0, "PBEsol": 83.8}, {"member": "H_i, S = 1/2", "note": "its own record has a further note. The energy changes little in HSE06 as the spin is shared otherwise among its atoms, so a real centre may share it otherwise, or show an average.", "HSE06": 189.0, "DD-PBE0": 164.0, "r²SCAN": 188.0, "PBEsol": 114.0}, {"member": "N_C, S = 1/2", "HSE06": 191.0, "DD-PBE0": 172.0, "r²SCAN": 198.0, "PBEsol": 112.0}, {"member": "O_C, S = 1", "note": "another state is close", "HSE06": 150.0, "DD-PBE0": 143.0, "r²SCAN": 176.0, "PBEsol": 121.0}], "agreement": {"margin": 1.0, "all methods": {"on_each_member's_sign": {"agree": 7, "disagree": 0}, "on_each_pair's_order": {"agree": 15, "disagree": 6}}, "DD-PBE0 against HSE06": {"on_each_member's_sign": {"agree": 7, "disagree": 0}, "on_each_pair's_order": {"agree": 21, "disagree": 0}, "mean_difference": -13.4, "mean_absolute_difference_as_percent_of_the_mean_size": 8.6, "mean_absolute_difference_in_changes_between_members_as_percent_of_their_mean_size": 17.0}, "r²SCAN against HSE06": {"on_each_member's_sign": {"agree": 7, "disagree": 0}, "on_each_pair's_order": {"agree": 20, "disagree": 1}, "mean_difference": 4.96, "mean_absolute_difference_as_percent_of_the_mean_size": 5.5, "mean_absolute_difference_in_changes_between_members_as_percent_of_their_mean_size": 24.3}, "PBEsol against HSE06": {"on_each_member's_sign": {"agree": 7, "disagree": 0}, "on_each_pair's_order": {"agree": 15, "disagree": 5, "too_close_to_tell": 1}, "mean_difference": -49.3, "mean_absolute_difference_as_percent_of_the_mean_size": 31.5, "mean_absolute_difference_in_changes_between_members_as_percent_of_their_mean_size": 57.4}}}]}